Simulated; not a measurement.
{"property": "how strain changes a point defect's energies", "host": "silicon", "formula": "Si", "defect": "As on a site of Si paired with Te on a site of Si", "symbol": "As_Si–Te_Si", "method": "Plane-wave PAW DFT, in a supercell of 256 sites with one k-point away from Γ, Gaussian smearing of 0.01 eV and no symmetry, at 0 K and without vibrations, dispersion or spin–orbit coupling. Each charge starts from its own lowest site, structure and spin, which a search of many sites, rebonded shapes and random moves had found in r²SCAN and HSE06, without strain and with an older build. Other low shapes or spins were tried again here, and any that came lower was taken. HSE06 relaxed the atoms to 0.005 eV/Å without strain, and to 0.01 at each strain of the series. DD-r²SCAN and r²SCAN each moved the atoms again, without strain. Each method has its own lattice and elastic constants, and its cutoff's middle is 390 eV in HSE06, 450 eV in DD-r²SCAN and 450 eV in r²SCAN. DD-r²SCAN is a dielectric-dependent global hybrid on r²SCAN, whose 8.5% of exact exchange is the inverse of r²SCAN's optical permittivity. G₀W₀ gives only the slope of the host's gap, on r²SCAN's orbitals and lattice and among 6×6×6 k-points, and warned that its gap or screening isn't converged. Each relaxed cell was searched for lower electronic states, with an open shell's net spin held. A strained one starts from the unstrained structure and magnetic order, so another form may come lower under strain. Dipoles come from the stress less the perfect supercell's, averaged over the defect's own symmetry. Charged formation energies have Kumagai and Oba's correction, with r²SCAN's static permittivity and its slope in the strain. Their dipoles take the band edge's own slope, in place of the program's estimated offset.", "known_error": "Against measurements, and as a share of their mean size, HSE06 missed the volumes of 12 dopants in Si, Ge, GaAs and diamond by 20% on average, the pressure shifts of 16 levels in Si, Ge, GaAs and InP by 19%, and the traceless dipoles of 6 defects in Si and diamond by 26%, with every clear sign right. Most of those levels' shifts are largely the band's own. No other host was checked, and so no oxide or nitride.", "definitions": "Strain and stress are positive in tension. The conventional cell's a lies along x and its b in the plane of x and y, and tensors are listed as xx, yy, zz, yz, xz and xy. The elastic dipole is minus the formation energy's slope in the strain, with the atoms' chemical potentials fixed. The relaxation volume is that energy's slope in the pressure, where 1 Å³ is 6.24 meV/GPa. It's the crystal's change of volume at a fixed number of sites. An atom's listed neighbours are only its nearest, and may leave out bonds that are over about a tenth longer. A charged defect's values depend on where its electrons go, and have the Fermi level tied to the valence band's top unless they name the conduction band. Where a strain splits either edge, dipoles and slopes take its mean, while the series takes the highest valence state and the lowest conduction one. Under biaxial strain the crystal is a film on the named plane with a free face, and under uniaxial stress a bar along the named direction with free sides, both by linear elasticity. Slopes are for the printed orientation under each equivalent plane or direction. The series takes at each sign the one that lowers the energy most, as if the defect could turn. Each charge is oriented and turned by itself, so the difference of two charges' printed slopes needn't be a level's.", "notes": ["At the charge +2: In the search this pair lay above its separated parts at every Fermi level, so it isn't bound, and would last only while they can't move."], "host_crystal": {"space_group": "Fd-3m", "a_b_c_Å": {"HSE06": [5.439, 5.439, 5.439], "DD-r²SCAN": [5.438, 5.438, 5.438], "r²SCAN": [5.444, 5.444, 5.444]}, "volume_per_atom_Å3": {"HSE06": 20.11, "DD-r²SCAN": 20.1, "r²SCAN": 20.17}, "bulk_modulus_GPa": {"HSE06": 98, "DD-r²SCAN": 99, "r²SCAN": 97}, "elastic_constants_in_HSE06_GPa": {"C11": 169, "C12": 63, "C44": 81}, "band_gap_eV": {"HSE06": 1.14, "DD-r²SCAN": 1.13, "r²SCAN": 0.77}, "gap_under_pressure_meV_per_GPa": {"HSE06": -17.8, "DD-r²SCAN": -17.0, "r²SCAN": -17.7, "G₀W₀": -15.4}, "dipole_to_add_per_unit_charge_for_the_conduction_band_in_HSE06_eV": [-1.7, -1.7, -1.7, 0.0, 0.0, 0.0]}, "states": [{"charge": 2, "net_spin_μB": 1, "structure_in_HSE06": {"point_group_within_0.04_Å": "3m", "in_words": "One As has 3 Si at 2.37 Å, and lies 0.48 Å from a site of Si, which in the perfect crystal has 4 neighbours at a mean 2.35 Å. One Te has 3 Si at 2.58 Å and 1 As at 2.95 Å, and lies on a site of Si, which in the perfect crystal has 4 neighbours at a mean 2.35 Å. The largest moments, in μB, are 0.39 on As and 0.16 on Te.", "nearest_atoms_Å": ["As -0.85 0.85 -0.85", "Te 0.85 -0.85 0.85", "Si -2.04 -0.81 -2.04", "Si 0.81 2.04 -2.04", "Si -2.04 2.04 0.81", "Si -0.69 -2.31 2.31", "Si 2.31 0.69 2.31", "Si 2.31 -2.31 -0.69"]}, "Bader_charges_and_volumes_in_HSE06": "As -1.10 e and 27.8 Å³; Te -0.64 e and 33.7 Å³", "elastic_dipole_eV": {"HSE06": [10.6, 10.6, 10.6, -2.7, 2.7, -2.7], "DD-r²SCAN": [10.8, 10.8, 10.8, -2.7, 2.7, -2.7], "r²SCAN": [10.7, 10.7, 10.7, -2.7, 2.7, -2.7]}, "relaxation_volume_Å3": {"HSE06": 17.3, "DD-r²SCAN": 17.5, "r²SCAN": 17.8}, "relaxation_volume_with_the_Fermi_level_at_the_conduction_band_Å3": {"HSE06": 11.6, "DD-r²SCAN": 12.0, "r²SCAN": 12.1}, "slopes_of_the_formation_energy": {"meV_per_%_of_biaxial_strain": {"(0 0 1), (0 1 0), (1 0 0)": {"HSE06": -133, "DD-r²SCAN": -137, "r²SCAN": -136}}, "meV_per_%_of_strain_under_uniaxial_stress": {"[1 1 0], [1 0 -1], [0 1 1]": {"HSE06": -34, "DD-r²SCAN": -35, "r²SCAN": -35}, "[1 -1 0], [1 0 1], [0 1 -1]": {"HSE06": -91, "DD-r²SCAN": -93, "r²SCAN": -92}}}}, {"charge": 1, "net_spin_μB": 0, "structure_in_HSE06": {"point_group_within_0.04_Å": "3m", "in_words": "One As lies between the sites, with 3 Si at 2.35 Å. One Te has 3 Si at 2.58 Å, and lies on a site of Si, which in the perfect crystal has 4 neighbours at a mean 2.35 Å. A site of Si, which in the perfect crystal has 4 neighbours at a mean 2.35 Å, is empty, with 1 Te at 2.27 Å and 3 Si at 2.49 Å from its middle.", "nearest_atoms_Å": ["As -0.88 0.88 -0.88", "Te 1.09 -1.09 1.09", "Si -1.67 -1.20 -1.67", "Si 1.20 1.67 -1.67", "Si -1.67 1.67 1.20", "Si -0.29 -2.63 2.63", "Si 2.63 0.29 2.63", "Si 2.63 -2.63 -0.29"]}, "Bader_charges_and_volumes_in_HSE06": "As -1.16 e and 26.3 Å³; Te -0.64 e and 34.8 Å³", "elastic_dipole_eV": {"HSE06": [9.2, 9.2, 9.2, -2.5, 2.5, -2.5], "DD-r²SCAN": [9.5, 9.5, 9.5, -2.7, 2.7, -2.7], "r²SCAN": [9.5, 9.5, 9.5, -2.6, 2.6, -2.6]}, "relaxation_volume_Å3": {"HSE06": 15.0, "DD-r²SCAN": 15.4, "r²SCAN": 15.7}, "relaxation_volume_with_the_Fermi_level_at_the_conduction_band_Å3": {"HSE06": 12.2, "DD-r²SCAN": 12.7, "r²SCAN": 12.8}, "slopes_of_the_formation_energy": {"meV_per_%_of_biaxial_strain": {"(0 0 1), (0 1 0), (1 0 0)": {"HSE06": -115, "DD-r²SCAN": -121, "r²SCAN": -120}}, "meV_per_%_of_strain_under_uniaxial_stress": {"[1 1 0], [1 0 -1], [0 1 1]": {"HSE06": -28, "DD-r²SCAN": -28, "r²SCAN": -29}, "[1 -1 0], [1 0 1], [0 1 -1]": {"HSE06": -80, "DD-r²SCAN": -85, "r²SCAN": -83}}}}], "levels": [{"transition": "(+2/+1)", "notes": ["In r²SCAN it lies outside the gap."], "above_the_valence_band_eV": {"HSE06": 0.05, "DD-r²SCAN": 0.07, "r²SCAN": -0.13}, "growth_of_its_distance_from_the_valence_band_meV_per_GPa": {"HSE06": -14, "DD-r²SCAN": -13, "r²SCAN": -13}, "growth_of_its_distance_from_the_conduction_band_meV_per_GPa": {"HSE06": -4, "DD-r²SCAN": -4, "r²SCAN": -4}}], "agreement_of_the_methods": "Each of the defect's volumes and slopes has 3 methods. Of the 12 that aren't close to zero, they agree on every sign, and their range is a median 4% of the largest size. They agree on the order of the charges' volumes.", "series_in_HSE06": {"hydrostatic_pressure": {"volume_change_%": [-1.5, 0.0, 1.5], "pressure_GPa": [1.52, 0.0, -1.42], "band_gap_eV": [1.109, 1.136, 1.162], "charge_+2": {"change_in_formation_energy_meV": [161, 0, -158], "the_same_at_the_conduction_band_meV": [107, 0, -106], "mean_distance_from_As_to_its_3_nearest_Si_Å": [2.358, 2.369, 2.38], "mean_distance_from_Te_to_its_3_nearest_Si_Å": [2.567, 2.578, 2.589]}, "charge_+1": {"change_in_formation_energy_meV": [139, 0, -138], "the_same_at_the_conduction_band_meV": [112, 0, -112], "mean_distance_from_As_to_its_3_nearest_Si_Å": [2.344, 2.354, 2.363], "mean_distance_from_Te_to_its_3_nearest_Si_Å": [2.57, 2.58, 2.59]}, "(+2/+1)_above_the_valence_band_eV": [0.032, 0.054, 0.074]}, "biaxial_strain_on_(0 0 1)_unless_another_is_named": {"strain_%": [-2.0, -1.0, 0.0, 1.0, 2.0], "stress_GPa": [-3.92, -1.9, 0.0, 1.8, 3.49], "volume_change_per_unit_strain": 1.26, "band_gap_eV": [0.89, 1.015, 1.136, 0.965, 0.799], "rise_of_the_valence_top_beyond_its_mean_slope_meV": [97, 46, 0, 86, 169], "what_spin–orbit_coupling_would_add_to_that_rise_meV": [0, 0, 0, -14, -16], "charge_+2": {"change_in_formation_energy_meV": [438, 220, 0, 33, 50], "the_same_at_the_conduction_band_meV": [-54, -22, 0, -309, -624], "mean_distance_from_As_to_its_3_nearest_Si_Å": [2.351, 2.36, 2.369, 2.379, 2.389], "mean_distance_from_Te_to_its_3_nearest_Si_Å": [2.56, 2.569, 2.578, 2.587, 2.597]}, "charge_+1": {"change_in_formation_energy_meV": [304, 156, 0, -36, -85], "the_same_at_the_conduction_band_meV": [58, 35, 0, -207, -422], "mean_distance_from_As_to_its_3_nearest_Si_Å": [2.337, 2.345, 2.354, 2.362, 2.37], "mean_distance_from_Te_to_its_3_nearest_Si_Å": [2.564, 2.572, 2.58, 2.589, 2.597]}, "(+2/+1)_above_the_valence_band_eV": [-0.08, -0.01, 0.054, -0.014, -0.082], "notes": ["At -2%, -1%, +1% and +2%, (+2/+1) lies in the valence band, so the charge +2 isn't stable in the gap there, though the supercell holds it."]}, "uniaxial_stress_along_[1 1 0]_unless_another_is_named": {"strain_%": [-1.0, 0.0, 1.0], "stress_GPa": [-1.76, 0.0, 1.7], "volume_change_per_unit_strain": 0.59, "band_gap_eV": [1.027, 1.136, 1.048], "rise_of_the_valence_top_beyond_its_mean_slope_meV": [74, 0, 40], "what_spin–orbit_coupling_would_add_to_that_rise_meV": [-13, 0, -5], "charge_+2": {"direction": ["[1 1 0]", null, "[1 -1 0]"], "change_in_formation_energy_meV": [180, 0, -17], "the_same_at_the_conduction_band_meV": [-38, 0, -193], "mean_distance_from_As_to_its_3_nearest_Si_Å": [2.363, 2.369, 2.372], "mean_distance_from_Te_to_its_3_nearest_Si_Å": [2.571, 2.578, 2.58]}, "charge_+1": {"direction": ["[1 1 0]", null, "[1 -1 0]"], "change_in_formation_energy_meV": [99, 0, -45], "the_same_at_the_conduction_band_meV": [-10, 0, -133], "mean_distance_from_As_to_its_3_nearest_Si_Å": [2.347, 2.354, 2.354], "mean_distance_from_Te_to_its_3_nearest_Si_Å": [2.574, 2.58, 2.582]}, "(+2/+1)_above_the_valence_band_eV": [-0.028, 0.054, 0.026], "notes": ["At -1%, (+2/+1) lies in the valence band, so the charge +2 isn't stable in the gap there, though the supercell holds it."]}}, "run_times": ["r²SCAN relaxation and search for lower states of the perfect supercell, in the DFT code (256 atoms): 158 s on 16 vCPUs (AMD EPYC).", "r²SCAN relaxation, in the DFT code, 2 runs (256 atoms): 248 to 357 s each on 8 vCPUs (Intel Xeon).", "HSE06 relaxation and search for lower states of the perfect supercell, in the DFT code (256 atoms): 30 s on one H200.", "HSE06 relaxation and search for lower states, in the DFT code, 2 runs (256 atoms): 44 to 45 s each on one H100.", "HSE06 relaxations and searches for lower states under strain of the perfect supercell, in the DFT code, 2 runs (256 atoms): 59 to 105 s each on one H100.", "HSE06 relaxations and searches for lower states under strain of the perfect supercell, in the DFT code, 2 runs (256 atoms): 61 to 65 s each on one H200.", "HSE06 relaxations and searches for lower states under strain, in the DFT code, 2 runs (256 atoms): 292 to 305 s each on one H100.", "DD-r²SCAN relaxation and search for lower states of the perfect supercell, in the DFT code (256 atoms): 47 s on one H200.", "DD-r²SCAN relaxation and search for lower states, in the DFT code, 2 runs (256 atoms): 55 to 80 s each on one H100.", "r²SCAN relaxation and search for lower states, in the DFT code, 2 runs (256 atoms): 271 to 375 s each on 16 vCPUs (Intel Xeon 6975P-C)."]}